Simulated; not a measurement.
{"reaction": "MoI4 + AlH(CH3)2 → MoHI3 + Al(CH3)2I", "what": "Exchange of ligands in the gas: I on Mo changes places with H on the Al of AlH(CH3)2.", "about": "One reaction of two uncharged molecules in the gas. The first is a precursor for atomic layer or chemical vapour deposition, a fragment of one or the product of its earlier exchanges, and the other a co-reactant, etchant, by-product or radical that it may meet. Such reactions run where doses overlap, and are only analogues of those on a surface. The reaction was listed by rule, so the same pair may react faster in another way, and its molecules may never have been made. Each is taken as a monomer, though some, such as BH3 and many of Al's, dimerise. Formulas show which atoms are joined, and no multiple bonds.", "method": {"program": "PySCF 2.15.1, in Gaussian basis sets with density fitting. Elements beyond Kr have scalar-relativistic core potentials, and lighter ones no relativity.", "search": "The learned potential OrbMol-v2 searched each molecule's shapes, conformers and spins. It sought the path from random guesses with the bonds half made, and by drawing the free molecules together, and followed each saddle down on both sides. Isomers of one complex are taken to interconvert freely.", "structures": "The lowest few forms of each molecule and the lowest path's saddles were relaxed in ωB97X-D3(BJ), in def2-TZVP with def2-SVP on C and H. So were that path's intermediates, and the reactants' complex and the deepest one where the potential binds them by over 34 kJ/mol, in one whole spin. That functional also gave the harmonic vibrations (by finite differences), the dipoles, the Mayer bond orders and the Hirshfeld charges, whose free atoms are spherical, spin-restricted Hartree–Fock ones.", "energies": "Single points on those structures in def2-TZVPD, with no counterpoise correction. ωB97M-V is the main method, and each molecule has the spin that is lowest in it. Open shells are unrestricted, and so is a singlet saddle, pair's complex or molecule with a partly filled d shell, where ωB97X-D3(BJ) finds that lower. Those states were tested for stability only in that functional, from which the others start. The d⁰ molecules of Cr, Ru and Os were tested too, unless a doubt says otherwise, but are taken as open shells only where all four functionals prefer that by 8 kJ/mol or more, since exact exchange favours it. Other singlet molecules are restricted and untested. r²SCAN has no exact exchange, and usually puts barriers too low. Spin–orbit coupling is left out, but for the levels of free O, OH and halogen atoms, which are from separate first-order PBE0 runs in our DFT code.", "CCSD(T)": "On restricted Hartree–Fock orbitals with a frozen core, in def2-TZVPP, plus MP2's change on going to def2-QZVPP. It isn't extrapolated to a complete basis. Transition metals' outer s and p shells, and the d shells of Ga to Br and In to I, are correlated in these valence bases with no counterpoise correction, which overbinds their saddles and complexes (by up to 26 kJ/mol, or 39%, in a few tests in MP2).", "thermal_terms": "Ideal gases at 1 bar, of rigid rotors with unscaled harmonic vibrations, each in one conformer. The entropy of modes under about 100 cm⁻¹ is damped by Grimme's formula. All the methods share these terms.", "rates": "Transition-state theory from the free reactants over each saddle, with Eckart's tunnelling. That is in series with their meeting, as hard spheres 5 Å across, and with the products' parting, by detailed balance with such a meeting (or for a single product, with its falling apart at kT/h). They're forward rates, in the limit of high pressure, with any complex in a steady state. An error of 10 kJ/mol changes one eightfold at 300 °C. The shared entropies' error can be tenfold too, and isn't in the spread."}, "known_errors": ["Against measurements on small molecules, ωB97M-V missed three of our five marks. Its reaction enthalpies are off by 7 kJ/mol on average (8%) in 27 cases with no transition metal, which passed, and by 20 (24%) in 14 with one, which missed. Its 16 rates of abstraction are off threefold on average, which passed. Its 12 other rates are off twentyfold, and their changes between like cases by 106%, which missed. The worst are its only two of transition metals: Ti(NMe2)4 with NH3 is ten million times too slow, for no known reason, and Fe(CO)4 with H2, which changes spin, 20,000 times too fast. Its 20 activation energies are off by 7 kJ/mol (42%), which missed. In that order CCSD(T), which lacks that Ti case, is off by 6%, 16%, elevenfold, eightfold and 21%. Four more cases have no calculated rate. Nearly all the rates are of silanes and germanes, and none is of Mo, W, Ru, Rh or Ir, nor of an exchange between centres, a silylation, an addition to an oxo or a transfer of O.", "In 47 random cases with a rate, most of them small, a separate search from other random starts gave one over ten times higher in 1 (2%), by 300,000 times, and over ten times lower in 2.", "DFT refines only the potential's lowest saddle for a stage, unless that fails. "], "molecules": {"MoI4": {"spin": "triplet", "other_spins_over_it_kJ_mol": {"singlet, as one determinant that mixes spins (⟨S²⟩ is 1.01 in ωB97M-V), so the pure spin's gap can be twice this": {"ωB97M-V": 33.4, "PW6B95-D3(BJ)": 30.6, "PBE0-D3(BJ)": 33.5, "r²SCAN-D4": 39.8}}, "reacting_bonds": ["Mo–I 2.53 Å, order 1.28"], "charges_e": ["Mo +0.34"], "dipole_D": 0.0, "symmetry_number": 12}, "AlH(CH3)2": {"spin": "singlet", "reacting_bonds": ["Al–H 1.59 Å, order 0.94"], "charges_e": ["Al +0.55"], "dipole_D": 0.75, "symmetry_number": 2}, "MoHI3": {"spin": "triplet", "other_spins_over_it_kJ_mol": {"singlet, as one determinant that mixes spins (⟨S²⟩ is 1.00 in ωB97M-V), so the pure spin's gap can be twice this": {"ωB97M-V": 38.3, "PW6B95-D3(BJ)": 33.8, "PBE0-D3(BJ)": 36.9, "r²SCAN-D4": 41.6}}, "reacting_bonds": ["Mo–H 1.65 Å, order 0.97"], "charges_e": ["Mo +0.36"], "dipole_D": 0.47, "symmetry_number": 3}, "Al(CH3)2I": {"spin": "singlet", "reacting_bonds": ["Al–I 2.47 Å, order 1.13"], "charges_e": ["Al +0.53"], "dipole_D": 2.25, "symmetry_number": 2}}, "reaction_enthalpy_at_298_K_kJ_mol": {"ωB97M-V": -41.4, "PW6B95-D3(BJ)": -22.4, "PBE0-D3(BJ)": -29.7, "r²SCAN-D4": -28.9, "CCSD(T)": -29.1, "range": "19.0 kJ/mol, 63% of their mean size", "signs": "agree"}, "of_which_zero_point_kJ_mol": 2.1, "reaction_entropy_at_298_K_J_mol_K": 24.4, "ωB97M-V_reaction_free_energy_at_1_bar_kJ_mol": {"100 °C": -51.0, "200 °C": -54.2, "300 °C": -57.6, "400 °C": -61.1}, "paths": [{"whole_spin": "triplet", "tries": 64, "path": "The lowest found. A lower one may exist.", "stages": [{"no_barrier": "On the potential the free reactants can fall together into the products' complex with no barrier. ωB97X-D3(BJ) single points at 27 places on that approach, from +7 to -109 kJ/mol over those molecules in their lowest spins, show none over 4 kJ/mol, though one between two of them wouldn't show, and that functional and basis tend to bind more than ωB97M-V does."}], "lowest_complexes_found": [{"what": "the products' complex", "enthalpy_over_the_free_reactants_at_298_K_kJ_mol": {"ωB97M-V": -120.1, "PW6B95-D3(BJ)": -111.1, "PBE0-D3(BJ)": -117.0, "r²SCAN-D4": -94.0, "range": "26.1 kJ/mol, 24% of their mean size", "signs": "agree"}, "entropy_at_298_K_J_mol_K": -162.3, "parting": ["Mo–I 2.76 Å, order 0.73", "Al–H 4.60 Å, order 0.00"], "forming": ["Mo–H 1.66 Å, order 0.95", "Al–I 2.61 Å, order 0.63"], "other_bonds_between_the_two": ["I–Al 2.68 Å, order 0.51"], "charge_on_the_first_reactants_atoms_e": 0.07, "spin_on_them": 1.98}, {"what": "the reactants' complex", "enthalpy_over_the_free_reactants_at_298_K_kJ_mol": {"ωB97M-V": -22.9, "PW6B95-D3(BJ)": -30.7, "PBE0-D3(BJ)": -28.6, "r²SCAN-D4": -20.6, "range": "10.1 kJ/mol, 39% of their mean size", "signs": "agree"}, "entropy_at_298_K_J_mol_K": -153.5, "parting": ["Mo–I 2.57 Å, order 1.11", "Al–H 1.60 Å, order 0.94"], "forming": ["Mo–H 4.21 Å, order 0.00", "Al–I 2.89 Å, order 0.27"], "charge_on_the_first_reactants_atoms_e": 0.27, "spin_on_them": 1.99}]}], "rates": {"no_saddle": "The methods enter only by the reaction's free energy, so their agreement says nothing of the rate's error.", "°C": [100, 200, 300, 400], "log10_rate_constant_cm3_per_molecule_and_s": {"hard spheres": [-9.5, -9.5, -9.4, -9.4]}, "ωB97M-V_log10_chance_per_collision": [0.0, 0.0, 0.0, 0.0], "ωB97M-V_limited_at_300_°C_by": "the reactants' meeting, so this is only a ceiling, and the need to line up can make the real rate far lower"}, "run_times": ["search over shapes, conformers and spins, with the learned potential OrbMol-v2, 4 runs (5 to 10 atoms): 13 to 20 s each on 4 vCPUs (AMD EPYC, Intel Xeon).", "ωB97X-D3(BJ) relaxations and vibrations, and single points in four functionals, in PySCF, 2 runs (5 atoms): 1,885 to 7,653 s each on 16 vCPUs (AMD EPYC).", "ωB97X-D3(BJ) relaxations and vibrations, and single points in four functionals, in PySCF, 2 runs (10 atoms): 106 to 277 s each on 4 vCPUs (AMD EPYC).", "search for a reaction's path, with the learned potential OrbMol-v2 (15 atoms): 219 s on 16 vCPUs (Intel Xeon).", "ωB97X-D3(BJ) single points along a path, in PySCF (15 atoms): 3,122 s on 16 vCPUs (Intel Xeon).", "ωB97X-D3(BJ) relaxation of a complex, its vibrations, and single points in four functionals, in PySCF, 2 runs (15 atoms): 3,779 to 3,850 s each on 16 vCPUs (AMD EPYC, Intel Xeon).", "CCSD(T) in a triple-zeta basis, and MP2 in that and a quadruple-zeta one, in PySCF (5 atoms): 5,067 s on 32 vCPUs (AMD EPYC).", "CCSD(T) in a triple-zeta basis, and MP2 in that and a quadruple-zeta one, in PySCF (10 atoms): 158 s on 4 vCPUs (AMD EPYC).", "CCSD(T) in a triple-zeta basis, and MP2 in that and a quadruple-zeta one, in PySCF (5 atoms): 3,852 s on 16 vCPUs (Intel Xeon).", "CCSD(T) in a triple-zeta basis, and MP2 in that and a quadruple-zeta one, in PySCF (10 atoms): 258 s on 8 vCPUs (AMD EPYC)."]}